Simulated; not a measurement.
{"series": "Selective deposition: ZnEt₂ [diethylzinc] on a layer of SiMe₃(NMe₂) [(dimethylamino)trimethylsilane] on each surface", "what_changes": "the surface", "about": "These values are gathered from the members' own records, and the series may have further members that aren't given here. A pair of members is compared in the methods that have both. The methods disagree on it if two put it in opposite orders, each by more than any stated margin, and it's otherwise too close to tell if one is within that margin. Signs are counted likewise. A percentage is null where the mean size is within the margin. Agreement between methods doesn't show that they're right.", "quantities": [{"quantity": "the whole precursor's adsorption energy on the full layer, in eV", "methods_and_checks": ["Plane-wave PAW DFT on slabs in the DFT code. Learned potentials proposed the structures, r²SCAN+rVV10 converged them, and any other method is a single point on those. Energies have no zero-point terms. Each member has the fastest of its searched reactions, by transition-state theory at 250 °C and 10 Pa, so the sort can change along the series. A product can fall back until its by-product leaves, or until a further step uses it up, which is assumed to take a second. An H atom that splits off an arriving molecule on a metal is assumed not to return. The layer is one packing in a small periodic cell, on an ideal slab, and a missing molecule repeats in every cell. A real layer has a range of gaps, and boundaries and dirt, and can spread aside to make room. A co-reactant can also change it, as by hydrolysing a silane's remaining ligands. So these numbers don't say whether a real film grows. No barrier in a layer has been checked against a measurement. Forty cases on layers were searched again, from another seed and with twice the effort. In r²SCAN+rVV10, 76 bound states moved by 0.06 eV on average (5% of the binding), and three were lower by 0.2 to 0.9 eV. 126 reactions' tops moved by 0.15 eV (13% of their mean distance from the gas's level): 12 were lower by 0.2 to 1.3 eV, and 14 higher by 0.2 to 1.0. So the fastest rate at 250 °C moved over a hundredfold on 17 of 75 faces. Both searches share their potentials and their rules for sites, and can miss the same path. These are calculated steps on ideal slabs, and no forecast of whether or where a film grows, even where the methods agree. A rule that we built on such steps called 22 of 50 published cases of selective deposition rightly (44%), where always saying “no selectivity” gets 25."], "members": [{"member": "amorphous Al₂O₃ with 7.2 OH per nm²", "r²SCAN+rVV10": -0.75, "rev-vdW-DF2": -0.62, "optB88-vdW": -0.88, "HSE06-D3(BJ)": -0.79, "ωB97M-V": -0.81}, {"member": "amorphous HfO₂ with 6.7 OH per nm²", "r²SCAN+rVV10": -0.65, "rev-vdW-DF2": -0.46, "optB88-vdW": -0.71, "HSE06-D3(BJ)": -0.66, "ωB97M-V": -0.68}, {"member": "amorphous SiO₂ with 4.1 OH per nm²", "r²SCAN+rVV10": -0.58, "rev-vdW-DF2": -0.45, "optB88-vdW": -0.7, "HSE06-D3(BJ)": -0.59, "ωB97M-V": -0.63}, {"member": "bare Mo(110)", "r²SCAN+rVV10": -1.3, "rev-vdW-DF2": -0.92, "optB88-vdW": -1.01}], "agreement": {"margin": 0.1, "all methods": {"on_each_member's_sign": {"agree": 4, "disagree": 0}, "on_each_pair's_order": {"agree": 4, "disagree": 0, "too_close_to_tell": 2}}, "rev-vdW-DF2 against r²SCAN+rVV10": {"on_each_member's_sign": {"agree": 4, "disagree": 0}, "on_each_pair's_order": {"agree": 4, "disagree": 0, "too_close_to_tell": 2}, "mean_difference": 0.207, "mean_absolute_difference_as_percent_of_the_mean_size": 25.3, "mean_absolute_difference_in_changes_between_members_as_percent_of_their_mean_size": 35.8}, "optB88-vdW against r²SCAN+rVV10": {"on_each_member's_sign": {"agree": 4, "disagree": 0}, "on_each_pair's_order": {"agree": 4, "disagree": 0, "too_close_to_tell": 2}, "mean_difference": -0.005, "mean_absolute_difference_as_percent_of_the_mean_size": 18.3, "mean_absolute_difference_in_changes_between_members_as_percent_of_their_mean_size": 58.4}, "HSE06-D3(BJ) against r²SCAN+rVV10": {"on_each_member's_sign": {"agree": 3, "disagree": 0}, "on_each_pair's_order": {"agree": 1, "disagree": 0, "too_close_to_tell": 2}, "mean_difference": -0.02, "mean_absolute_difference_as_percent_of_the_mean_size": 3.0, "mean_absolute_difference_in_changes_between_members_as_percent_of_their_mean_size": 17.6}, "ωB97M-V against r²SCAN+rVV10": {"on_each_member's_sign": {"agree": 3, "disagree": 0}, "on_each_pair's_order": {"agree": 1, "disagree": 0, "too_close_to_tell": 2}, "mean_difference": -0.0467, "mean_absolute_difference_as_percent_of_the_mean_size": 7.1, "mean_absolute_difference_in_changes_between_members_as_percent_of_their_mean_size": 17.6}}}, {"quantity": "the energy of the fastest reaction's top on the full layer, from the reactants, in eV", "methods_and_checks": ["Plane-wave PAW DFT on slabs in the DFT code. Learned potentials proposed the structures, r²SCAN+rVV10 converged them, and any other method is a single point on those. Energies have no zero-point terms. Each member has the fastest of its searched reactions, by transition-state theory at 250 °C and 10 Pa, so the sort can change along the series. A product can fall back until its by-product leaves, or until a further step uses it up, which is assumed to take a second. An H atom that splits off an arriving molecule on a metal is assumed not to return. The layer is one packing in a small periodic cell, on an ideal slab, and a missing molecule repeats in every cell. A real layer has a range of gaps, and boundaries and dirt, and can spread aside to make room. A co-reactant can also change it, as by hydrolysing a silane's remaining ligands. So these numbers don't say whether a real film grows. No barrier in a layer has been checked against a measurement. Forty cases on layers were searched again, from another seed and with twice the effort. In r²SCAN+rVV10, 76 bound states moved by 0.06 eV on average (5% of the binding), and three were lower by 0.2 to 0.9 eV. 126 reactions' tops moved by 0.15 eV (13% of their mean distance from the gas's level): 12 were lower by 0.2 to 1.3 eV, and 14 higher by 0.2 to 1.0. So the fastest rate at 250 °C moved over a hundredfold on 17 of 75 faces. Both searches share their potentials and their rules for sites, and can miss the same path. These are calculated steps on ideal slabs, and no forecast of whether or where a film grows, even where the methods agree. A rule that we built on such steps called 22 of 50 published cases of selective deposition rightly (44%), where always saying “no selectivity” gets 25."], "members": [{"member": "amorphous Al₂O₃ with 7.2 OH per nm²", "note": "O–H* + ZnEt₂ → O–ZnEt* + C₂H₆.", "r²SCAN+rVV10": -0.03, "rev-vdW-DF2": 0.18, "optB88-vdW": -0.04, "HSE06-D3(BJ)": 0.0, "ωB97M-V": 0.03}, {"member": "amorphous HfO₂ with 6.7 OH per nm²", "note": "O–H* + ZnEt₂ → O–ZnEt* + C₂H₆.", "r²SCAN+rVV10": -0.1, "rev-vdW-DF2": 0.26, "optB88-vdW": -0.03, "HSE06-D3(BJ)": -0.09, "ωB97M-V": -0.03}, {"member": "amorphous SiO₂ with 4.1 OH per nm²", "note": "O–H* + ZnEt₂ → O–ZnEt* + C₂H₆.", "r²SCAN+rVV10": 0.41, "rev-vdW-DF2": 0.73, "optB88-vdW": 0.48, "HSE06-D3(BJ)": 0.57, "ωB97M-V": 0.46}], "agreement": {"margin": 0.1, "all methods": {"on_each_member's_sign": {"agree": 1, "disagree": 0, "too_close_to_tell": 2}, "on_each_pair's_order": {"agree": 2, "disagree": 0, "too_close_to_tell": 1}}, "rev-vdW-DF2 against r²SCAN+rVV10": {"on_each_member's_sign": {"agree": 1, "disagree": 0, "too_close_to_tell": 2}, "on_each_pair's_order": {"agree": 2, "disagree": 0, "too_close_to_tell": 1}, "mean_difference": 0.297, "mean_absolute_difference_as_percent_of_the_mean_size": 164.8, "mean_absolute_difference_in_changes_between_members_as_percent_of_their_mean_size": 29.4}, "optB88-vdW against r²SCAN+rVV10": {"on_each_member's_sign": {"agree": 1, "disagree": 0, "too_close_to_tell": 2}, "on_each_pair's_order": {"agree": 2, "disagree": 0, "too_close_to_tell": 1}, "mean_difference": 0.0433, "mean_absolute_difference_as_percent_of_the_mean_size": 27.8, "mean_absolute_difference_in_changes_between_members_as_percent_of_their_mean_size": 15.7}, "HSE06-D3(BJ) against r²SCAN+rVV10": {"on_each_member's_sign": {"agree": 1, "disagree": 0, "too_close_to_tell": 2}, "on_each_pair's_order": {"agree": 2, "disagree": 0, "too_close_to_tell": 1}, "mean_difference": 0.0667, "mean_absolute_difference_as_percent_of_the_mean_size": 37.0, "mean_absolute_difference_in_changes_between_members_as_percent_of_their_mean_size": 29.4}, "ωB97M-V against r²SCAN+rVV10": {"on_each_member's_sign": {"agree": 1, "disagree": 0, "too_close_to_tell": 2}, "on_each_pair's_order": {"agree": 2, "disagree": 0, "too_close_to_tell": 1}, "mean_difference": 0.06, "mean_absolute_difference_as_percent_of_the_mean_size": 33.3, "mean_absolute_difference_in_changes_between_members_as_percent_of_their_mean_size": 3.9}}}, {"quantity": "the whole precursor's adsorption energy on the layer with one molecule missing, in eV", "methods_and_checks": ["Plane-wave PAW DFT on slabs in the DFT code. Learned potentials proposed the structures, r²SCAN+rVV10 converged them, and any other method is a single point on those. Energies have no zero-point terms. Each member has the fastest of its searched reactions, by transition-state theory at 250 °C and 10 Pa, so the sort can change along the series. A product can fall back until its by-product leaves, or until a further step uses it up, which is assumed to take a second. An H atom that splits off an arriving molecule on a metal is assumed not to return. The layer is one packing in a small periodic cell, on an ideal slab, and a missing molecule repeats in every cell. A real layer has a range of gaps, and boundaries and dirt, and can spread aside to make room. A co-reactant can also change it, as by hydrolysing a silane's remaining ligands. So these numbers don't say whether a real film grows. No barrier in a layer has been checked against a measurement. Forty cases on layers were searched again, from another seed and with twice the effort. In r²SCAN+rVV10, 76 bound states moved by 0.06 eV on average (5% of the binding), and three were lower by 0.2 to 0.9 eV. 126 reactions' tops moved by 0.15 eV (13% of their mean distance from the gas's level): 12 were lower by 0.2 to 1.3 eV, and 14 higher by 0.2 to 1.0. So the fastest rate at 250 °C moved over a hundredfold on 17 of 75 faces. Both searches share their potentials and their rules for sites, and can miss the same path. These are calculated steps on ideal slabs, and no forecast of whether or where a film grows, even where the methods agree. A rule that we built on such steps called 22 of 50 published cases of selective deposition rightly (44%), where always saying “no selectivity” gets 25."], "members": [{"member": "amorphous Al₂O₃ with 7.2 OH per nm²", "r²SCAN+rVV10": -1.22, "rev-vdW-DF2": -0.97, "optB88-vdW": -1.28, "HSE06-D3(BJ)": -1.25, "ωB97M-V": -1.28}, {"member": "amorphous HfO₂ with 6.7 OH per nm²", "r²SCAN+rVV10": -0.98, "rev-vdW-DF2": -0.72, "optB88-vdW": -0.98, "HSE06-D3(BJ)": -1.13, "ωB97M-V": -1.04}, {"member": "amorphous SiO₂ with 4.1 OH per nm²", "r²SCAN+rVV10": -0.78, "rev-vdW-DF2": -0.62, "optB88-vdW": -0.9, "HSE06-D3(BJ)": -0.77, "ωB97M-V": -0.84}, {"member": "bare Mo(110)", "r²SCAN+rVV10": -2.04, "rev-vdW-DF2": -1.72, "optB88-vdW": -1.8}], "agreement": {"margin": 0.1, "all methods": {"on_each_member's_sign": {"agree": 4, "disagree": 0}, "on_each_pair's_order": {"agree": 5, "disagree": 0, "too_close_to_tell": 1}}, "rev-vdW-DF2 against r²SCAN+rVV10": {"on_each_member's_sign": {"agree": 4, "disagree": 0}, "on_each_pair's_order": {"agree": 5, "disagree": 0, "too_close_to_tell": 1}, "mean_difference": 0.248, "mean_absolute_difference_as_percent_of_the_mean_size": 19.7, "mean_absolute_difference_in_changes_between_members_as_percent_of_their_mean_size": 12.2}, "optB88-vdW against r²SCAN+rVV10": {"on_each_member's_sign": {"agree": 4, "disagree": 0}, "on_each_pair's_order": {"agree": 5, "disagree": 0, "too_close_to_tell": 1}, "mean_difference": 0.015, "mean_absolute_difference_as_percent_of_the_mean_size": 8.4, "mean_absolute_difference_in_changes_between_members_as_percent_of_their_mean_size": 28.4}, "HSE06-D3(BJ) against r²SCAN+rVV10": {"on_each_member's_sign": {"agree": 3, "disagree": 0}, "on_each_pair's_order": {"agree": 3, "disagree": 0}, "mean_difference": -0.0567, "mean_absolute_difference_as_percent_of_the_mean_size": 6.4, "mean_absolute_difference_in_changes_between_members_as_percent_of_their_mean_size": 36.4}, "ωB97M-V against r²SCAN+rVV10": {"on_each_member's_sign": {"agree": 3, "disagree": 0}, "on_each_pair's_order": {"agree": 3, "disagree": 0}, "mean_difference": -0.06, "mean_absolute_difference_as_percent_of_the_mean_size": 6.0, "mean_absolute_difference_in_changes_between_members_as_percent_of_their_mean_size": 0.0}}}, {"quantity": "the energy of the fastest reaction's top on the layer with one molecule missing, from the reactants, in eV", "methods_and_checks": ["Plane-wave PAW DFT on slabs in the DFT code. Learned potentials proposed the structures, r²SCAN+rVV10 converged them, and any other method is a single point on those. Energies have no zero-point terms. Each member has the fastest of its searched reactions, by transition-state theory at 250 °C and 10 Pa, so the sort can change along the series. A product can fall back until its by-product leaves, or until a further step uses it up, which is assumed to take a second. An H atom that splits off an arriving molecule on a metal is assumed not to return. The layer is one packing in a small periodic cell, on an ideal slab, and a missing molecule repeats in every cell. A real layer has a range of gaps, and boundaries and dirt, and can spread aside to make room. A co-reactant can also change it, as by hydrolysing a silane's remaining ligands. So these numbers don't say whether a real film grows. No barrier in a layer has been checked against a measurement. Forty cases on layers were searched again, from another seed and with twice the effort. In r²SCAN+rVV10, 76 bound states moved by 0.06 eV on average (5% of the binding), and three were lower by 0.2 to 0.9 eV. 126 reactions' tops moved by 0.15 eV (13% of their mean distance from the gas's level): 12 were lower by 0.2 to 1.3 eV, and 14 higher by 0.2 to 1.0. So the fastest rate at 250 °C moved over a hundredfold on 17 of 75 faces. Both searches share their potentials and their rules for sites, and can miss the same path. These are calculated steps on ideal slabs, and no forecast of whether or where a film grows, even where the methods agree. A rule that we built on such steps called 22 of 50 published cases of selective deposition rightly (44%), where always saying “no selectivity” gets 25."], "members": [{"member": "amorphous Al₂O₃ with 7.2 OH per nm²", "note": "O–H* + ZnEt₂ → O–ZnEt* + C₂H₆. Somewhere on its path other bonds changed too, or an inhibitor was pushed up.", "r²SCAN+rVV10": -0.79, "rev-vdW-DF2": -0.55, "optB88-vdW": -0.83, "HSE06-D3(BJ)": -0.76, "ωB97M-V": -0.68}, {"member": "amorphous HfO₂ with 6.7 OH per nm²", "note": "O–H* + ZnEt₂ → O–ZnEt* + C₂H₆.", "r²SCAN+rVV10": -0.71, "rev-vdW-DF2": -0.41, "optB88-vdW": -0.66, "HSE06-D3(BJ)": -0.77, "ωB97M-V": -0.56}, {"member": "amorphous SiO₂ with 4.1 OH per nm²", "note": "O–H* + ZnEt₂ → O–ZnEt* + C₂H₆.", "r²SCAN+rVV10": 0.16, "rev-vdW-DF2": 0.33, "optB88-vdW": 0.1, "HSE06-D3(BJ)": 0.2, "ωB97M-V": 0.28}, {"member": "bare Mo(110)", "note": "ZnEt₂ → its products* (Zn–C parted). It's taken to have no barrier, which DFT didn't test."}], "agreement": {"margin": 0.1, "all methods": {"on_each_member's_sign": {"agree": 2, "disagree": 0, "too_close_to_tell": 1}, "on_each_pair's_order": {"agree": 2, "disagree": 0, "too_close_to_tell": 1}}, "rev-vdW-DF2 against r²SCAN+rVV10": {"on_each_member's_sign": {"agree": 3, "disagree": 0}, "on_each_pair's_order": {"agree": 2, "disagree": 0, "too_close_to_tell": 1}, "mean_difference": 0.237, "mean_absolute_difference_as_percent_of_the_mean_size": 42.8, "mean_absolute_difference_in_changes_between_members_as_percent_of_their_mean_size": 13.7}, "optB88-vdW against r²SCAN+rVV10": {"on_each_member's_sign": {"agree": 2, "disagree": 0, "too_close_to_tell": 1}, "on_each_pair's_order": {"agree": 2, "disagree": 0, "too_close_to_tell": 1}, "mean_difference": -0.0167, "mean_absolute_difference_as_percent_of_the_mean_size": 9.0, "mean_absolute_difference_in_changes_between_members_as_percent_of_their_mean_size": 11.6}, "HSE06-D3(BJ) against r²SCAN+rVV10": {"on_each_member's_sign": {"agree": 3, "disagree": 0}, "on_each_pair's_order": {"agree": 2, "disagree": 0, "too_close_to_tell": 1}, "mean_difference": 0.00333, "mean_absolute_difference_as_percent_of_the_mean_size": 7.8, "mean_absolute_difference_in_changes_between_members_as_percent_of_their_mean_size": 10.5}, "ωB97M-V against r²SCAN+rVV10": {"on_each_member's_sign": {"agree": 3, "disagree": 0}, "on_each_pair's_order": {"agree": 2, "disagree": 0, "too_close_to_tell": 1}, "mean_difference": 0.127, "mean_absolute_difference_as_percent_of_the_mean_size": 22.9, "mean_absolute_difference_in_changes_between_members_as_percent_of_their_mean_size": 4.2}}}]}